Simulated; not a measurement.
{"material": "P3₁21 GeO₂(10-11) on Aea2 Si₂CN₄(100)", "family": "junctions of semiconductors and insulators", "design": {"substrate": "Si2CN4", "film": "GeO2 P3_121", "fit": 1}, "method": "One abrupt interface between two stoichiometric slabs in vacuum, at 0 K, with the film strained to the substrate. Indices are on the axes of each space group's standard setting. Each crystal was relaxed beforehand in r²SCAN+rVV10 in VASP. The learned potential PET-MAD ranked its faces and endings, and with D3 chose the arrangement, and but for magnetic metals and some other magnets set the film's thinning and inner displacements and each slab's far face, which DFT holds as they are. r²SCAN+rVV10 in our DFT code (PAW, 480 eV, dipole correction) relaxed up to 6 Å on each side of the interface, and the same atoms of each slab alone, for up to three pairs of endings. The values are those of the pair with the highest work of separation less the cost of its two cuts, which is the potential's. That pair's bare film is then compared, by its shape, with a table, made once beforehand, of the substrates that this library's calculations relaxed for the same cut of its face. Here the most like of them lies clearly above the lowest in a cell that tiles this one, of those with no more paired anions. So the film is also started from that lowest slab, strained to fit, and relaxed and run in the same way as the search's. It ends 0.80 J/m² lower, so the work of separation, the film's bare levels and the dipole are that film's. The field that carries the film's band edges to the interface in the joined cell is still fitted with the search's own film. Band edges are those of the unstrained bulk crystals in HSE06, plus any spin–orbit shift, lined up by the atoms' potentials in each slab's middle, and followed to the interface along any field there. The spin–orbit shifts of GeO₂ are from r²SCAN in VASP. A bare slab's levels follow its field only until a band edge reaches the Fermi level, but the dipole follows it all the way, as the joined cell's levels do.", "check_against_measurements": {"summary": "The valence offsets were compared with published measurements on 103 pairs, whatever face was measured, and the conduction offsets on 40, many of them derived from measured gaps. They were 0.91 and 0.93 eV off (root mean square). Half of the valence offsets were within 0.38 eV, but 19 missed by over 1 eV, and the worst by 3.9 eV. Sorted afterwards, those with a face that is said to be made neutral by a partly filled plane, or with a warning of a field, did no better than predicting no change, and those with a gap of over 6 eV were about 1.2 eV off. The work and the dipole are unchecked. About a fifth of the library was added after this comparison: most of its magnets, ordered alloys and semimetals, every crystal of over 24 atoms, and those with Pr, Nd or a noble gas.", "properties": {"valence offset": {"bar": "missed, with a mean error in a change of 0.92 eV, against a bar of 0.35 and 1.76 for predicting no change", "least_change_taken_as_resolved": "0.95 eV"}, "conduction offset": {"bar": "missed, with a mean error in a change of 0.70 eV, against a bar of 0.35 and 1.42 for predicting no change", "least_change_taken_as_resolved": "0.95 eV"}}}, "known_limit": "Our DFT code often warns that a k-mesh, which is shifted off Γ, lacks the crystal's symmetry. For 107 bulk crystals with that warning, the HSE06 gaps were within 0.1 eV of VASP's. Its effect on the slabs is untested.", "warnings": ["Nothing tests how far the two crystals would react in time, or whether this interface could be grown. Other faces, endings or oxygen contents can give very different values."], "caution": "Some of these results are doubtful; see the notes after them.", "substrate": {"formula": "Si2CN4", "space_group": "Aea2", "lattice_lengths_A": [5.447, 13.937, 4.835], "face": "(100)", "cells_in_the_ending": 1, "outer_planes_before_relaxing": "SiN, CN₂ at 0.7 Å, SiN at 1.3 Å, SiN at 2.8 Å", "on_the_relaxed_bare_face": "each element's outermost atom lies at a depth of 0.0 Å for N, 0.4 Å for C and 0.5 Å for Si", "hse06_gap_eV": 5.76, "r2scan_rvv10_gap_without_spin_orbit_coupling_eV": 4.9, "spin_orbit_coupling_included": false, "bare_ionisation_energy_eV": 7.68, "bare_electron_affinity_eV": 1.92}, "film": {"formula": "GeO2", "space_group": "P3_121", "lattice_lengths_A": [4.927, 4.927, 5.651], "face": "(10-11)", "cells_in_the_ending": 1, "outer_planes_before_relaxing": "O, GeO at 0.9 Å, GeO₂ at 1.3 Å, GeO at 1.8 Å", "on_the_relaxed_bare_face": "each element's outermost atom lies at a depth of 0.0 Å for O and 1.1 Å for Ge", "note": "The lattice lengths are the unstrained crystal's, and the bare levels the strained film's.", "hse06_gap_eV": 5.43, "r2scan_rvv10_gap_without_spin_orbit_coupling_eV": 4.14, "spin_orbit_coupling_included": true, "bare_ionisation_energy_eV": 9.52, "bare_electron_affinity_eV": 4.09}, "fit": "1 cell of GeO₂(10-11) on 1 of Si₂CN₄(100), with [1-210] along [001], in 33.7 Å² and 103 atoms; the film is strained by −1.6% and −1.9% in the plane and +1.2% along its normal", "values": {"valence_offset_eV": -2.02, "conduction_offset_eV": -2.35, "work_of_separation_J_per_m2": 2.38, "shortest_distance_across_A": 1.6, "interface_dipole_eV": -0.13, "alignment": "staggered (type II), with the lower conduction edge in GeO₂ and the higher valence edge in Si₂CN₄"}, "standard_errors": {}, "definitions": {"valence_offset_eV": "The film's valence edge less the substrate's.", "conduction_offset_eV": "The film's conduction edge less the substrate's.", "work_of_separation_J_per_m2": "The energy to part the interface into two relaxed slabs, with the film still strained.", "shortest_distance_across_A": "The shortest distance between an atom of the substrate and one of the film.", "interface_dipole_eV": "How far joining raises the film's levels against the substrate's, from where a common vacuum level puts them."}, "search": ["the learned potential PET-MAD, with D3's dispersion, relaxed 32 placings, and has a work of separation of 3.17 J/m² for this one, against its own bare slabs", "Si₂CN₄ ends, before relaxing and in one cell of its face, in SiN, CN₂ at 0.7 Å, SiN at 1.3 Å, SiN at 2.8 Å", "GeO₂ ends, before relaxing and in one cell of its face, in O, GeO at 0.9 Å, GeO₂ at 1.3 Å, GeO at 1.8 Å", "GeO₂ is chiral, and the search may have laid it in either hand"], "other_endings": [], "bonding": "shortest distance across 1.60 Å (O–Si, the film's atom first); contacts within 1.17 times their covalent radii and 0.7 Å of both atoms' shortest: O–Si 3.0 per nm² at 1.60 Å, Ge–N 3.0 per nm² at 1.83 Å", "structure": {"cell_A": [[4.835, 0.0, 0.0], [2.418, 6.968, 0.0], [0.0, 0.0, 51.84]], "symbols": "N Si N C N Si N N Si N C N Si N N Si N C N Si N N Si N C N Si N N Si N C N Si N N Si N C N Si N N Si N C N Si N O O Ge O Ge O Ge O O O O Ge O Ge O Ge O O O O Ge O Ge O Ge O O O O Ge O Ge O Ge O O O O Ge O Ge O Ge O O O O Ge O Ge O Ge O O", "substrate_atoms": 49, "positions_from_the_learned_potential_A": [[4.1, 2.68, 6.74], [2.61, 2.33, 7.23], [1.89, 0.84, 7.16], [4.55, 6.6, 7.19], [4.68, 5.42, 7.22], [4.81, 3.79, 7.75], [1.66, 3.5, 8.03], [4.1, 3.74, 9.37], [2.42, 4.1, 9.49], [2.15, 5.76, 9.67], [7.04, 6.93, 9.97], [4.61, 1.13, 10.26], [4.84, 2.79, 10.6], [1.67, 3.19, 10.75], [4.1, 3.17, 12.11], [2.42, 2.82, 12.26], [2.14, 1.2, 12.64], [2.18, 0.0, 12.79], [4.56, 5.77, 12.93], [4.84, 4.15, 13.31], [1.68, 3.8, 13.47], [4.1, 3.8, 14.83], [2.42, 4.15, 14.98], [2.14, 5.77, 15.37], [4.59, 0.0, 15.51], [4.56, 1.2, 15.65], [4.84, 2.82, 16.04], [1.68, 3.17, 16.19], [4.1, 3.17, 17.55], [2.42, 2.82, 17.71], [2.14, 1.2, 18.09], [2.18, 0.0, 18.23], [4.56, 5.77, 18.37], [4.84, 4.15, 18.76], [1.68, 3.8, 18.91], [4.09, 3.82, 20.27], [2.43, 4.22, 20.42], [2.25, 5.89, 20.62], [4.68, 0.08, 20.92], [4.64, 1.25, 21.2], [4.84, 2.9, 21.51], [1.66, 3.32, 21.68], [4.06, 3.34, 23.0], [2.44, 2.83, 23.16], [2.34, 1.15, 23.31], [5.09, 6.96, 23.27], [5.41, 5.8, 23.19], [4.98, 4.38, 24.03], [1.56, 3.49, 24.47], [2.16, 4.85, 45.1], [4.96, 2.82, 44.41], [4.38, 6.8, 42.99], [2.74, 1.14, 43.8], [6.03, 4.17, 43.96], [0.29, 0.05, 43.25], [4.36, 1.63, 43.35], [4.89, 5.19, 42.94], [1.96, 3.51, 42.45], [4.38, 2.06, 41.63], [2.25, 0.21, 41.03], [1.59, 4.11, 40.88], [2.37, 5.66, 40.51], [3.28, 1.63, 40.39], [4.82, 4.35, 40.21], [4.0, 5.84, 39.94], [2.18, 2.84, 39.83], [4.22, 1.16, 39.02], [4.23, 6.33, 38.3], [2.17, 4.67, 37.49], [3.96, 1.6, 37.34], [4.72, 3.14, 36.99], [3.2, 5.97, 36.93], [2.3, 1.83, 36.88], [1.54, 3.36, 36.53], [4.6, 0.31, 36.38], [4.22, 5.6, 35.57], [1.81, 3.8, 34.85], [4.59, 2.14, 34.04], [3.96, 6.04, 33.9], [2.3, 0.61, 33.55], [5.62, 3.44, 33.49], [2.3, 6.26, 33.43], [3.96, 0.83, 33.08], [4.6, 4.75, 32.93], [1.81, 3.07, 32.13], [4.23, 1.27, 31.4], [4.59, 6.57, 30.62], [1.54, 3.52, 30.46], [2.29, 5.06, 30.1], [3.19, 0.91, 30.06], [4.71, 3.73, 29.98], [3.96, 5.27, 29.66], [2.17, 2.21, 29.5], [4.17, 0.51, 28.67], [4.2, 5.77, 27.99], [2.17, 4.02, 27.23], [3.97, 0.97, 27.0], [4.74, 2.48, 26.65], [3.17, 5.33, 26.65], [2.35, 1.24, 26.4], [1.55, 2.78, 26.16], [7.03, 6.63, 26.03], [4.18, 4.83, 25.34]], "relaxed_positions_A": [[4.1, 2.68, 6.74], [2.61, 2.33, 7.23], [1.89, 0.84, 7.16], [4.55, 6.6, 7.19], [4.68, 5.42, 7.22], [4.81, 3.79, 7.75], [1.66, 3.5, 8.03], [4.1, 3.74, 9.37], [2.42, 4.1, 9.49], [2.15, 5.76, 9.67], [7.04, 6.93, 9.97], [4.61, 1.13, 10.26], [4.84, 2.79, 10.6], [1.67, 3.19, 10.75], [4.1, 3.17, 12.11], [2.42, 2.82, 12.26], [2.14, 1.2, 12.64], [2.18, 0.0, 12.79], [4.56, 5.77, 12.93], [4.84, 4.15, 13.31], [1.68, 3.8, 13.47], [4.1, 3.8, 14.83], [2.42, 4.15, 14.98], [2.14, 5.77, 15.37], [4.59, 0.0, 15.51], [4.56, 1.2, 15.65], [4.84, 2.82, 16.04], [1.68, 3.17, 16.19], [4.1, 3.17, 17.55], [2.42, 2.82, 17.71], [2.14, 1.2, 18.09], [2.18, 0.0, 18.23], [4.56, 5.77, 18.37], [4.84, 4.15, 18.76], [1.68, 3.8, 18.91], [4.09, 3.82, 20.27], [2.43, 4.22, 20.41], [2.24, 5.89, 20.63], [4.67, 0.09, 20.92], [4.63, 1.26, 21.2], [4.84, 2.9, 21.51], [1.67, 3.33, 21.69], [4.07, 3.33, 23.01], [2.44, 2.83, 23.16], [2.31, 1.15, 23.32], [5.06, 6.97, 23.27], [5.38, 5.8, 23.19], [4.98, 4.39, 24.03], [1.57, 3.5, 24.48], [2.16, 4.84, 45.09], [4.95, 2.81, 44.39], [4.37, 6.79, 42.97], [2.74, 1.12, 43.78], [6.03, 4.16, 43.94], [0.28, 0.04, 43.23], [4.35, 1.62, 43.33], [4.89, 5.18, 42.92], [1.96, 3.5, 42.43], [4.38, 2.05, 41.62], [2.25, 0.2, 41.01], [1.58, 4.1, 40.86], [2.37, 5.65, 40.49], [3.27, 1.62, 40.38], [4.82, 4.34, 40.2], [4.0, 5.83, 39.93], [2.18, 2.83, 39.81], [4.22, 1.15, 39.0], [4.22, 6.32, 38.28], [2.17, 4.66, 37.47], [3.96, 1.59, 37.33], [4.71, 3.13, 36.97], [3.19, 5.96, 36.92], [2.29, 1.82, 36.86], [1.54, 3.35, 36.51], [4.59, 0.3, 36.36], [4.22, 5.59, 35.56], [1.8, 3.79, 34.83], [4.58, 2.12, 34.03], [3.96, 6.03, 33.88], [2.29, 0.6, 33.53], [5.61, 3.43, 33.47], [2.29, 6.25, 33.42], [3.95, 0.82, 33.06], [4.59, 4.73, 32.92], [1.8, 3.06, 32.11], [4.22, 1.26, 31.39], [4.58, 6.56, 30.62], [1.53, 3.51, 30.44], [2.28, 5.05, 30.11], [3.18, 0.89, 30.04], [4.7, 3.72, 29.97], [3.94, 5.27, 29.65], [2.15, 2.19, 29.49], [4.17, 0.5, 28.67], [4.19, 5.78, 27.99], [2.17, 4.03, 27.25], [3.97, 0.97, 27.0], [4.75, 2.49, 26.69], [3.18, 5.32, 26.65], [2.35, 1.25, 26.41], [1.56, 2.79, 26.17], [7.03, 6.63, 26.03], [4.21, 4.82, 25.37]], "largest_force_eV_per_A": 0.049}, "notes_on_the_results": {"warnings": ["The slab of GeO₂ carries a field, by which its levels are put 0.12 eV lower at the interface than in its middle. The values are less sure for that.", "Alone, the slab of GeO₂ has states deep in its gap, as a face that isn't fully reconstructed does. Its bare levels, the dipole and the work may therefore be far from a real surface's, and so may the line-up where the crystals hardly bond.", "Alone, the slab of GeO₂ has rearranged, moving an atom of O by 2.1 Å. Its bare levels are that slab's, and the work is measured against it.", "The joined cell is the search's own, and wasn't started again from the lower bare film, so it may not be the lowest. A lower one would have a higher work, and could have another line-up and dipole.", "The comparison with measurements had each search's own bare slabs and joined cell, so it doesn't test a work that is found this way."]}, "run_times": ["structure search with the learned potential PET-MAD and D3 (103 atoms): 343 s on 16 vCPUs (AMD EPYC).", "r²SCAN+rVV10 potentials and edges of a bulk crystal in our DFT code, 2 runs (9 to 14 atoms): 4 to 5 s each on 16 vCPUs (AMD EPYC).", "HSE06 band edges of a bulk crystal in our DFT code, 2 runs (9 to 14 atoms): 9 to 16 s each on 16 vCPUs (AMD EPYC).", "r²SCAN+rVV10 relaxation of a slab in our DFT code, 3 runs (49 to 103 atoms): 42 to 127 s each on 16 vCPUs (AMD EPYC).", "r²SCAN+rVV10 single point of a slab in our DFT code, 3 runs (49 to 103 atoms): 24 to 84 s each on 16 vCPUs (AMD EPYC, Intel Xeon).", "r²SCAN+rVV10 relaxation of the film that starts from the table's slab in our DFT code (54 atoms): 136 s on 16 vCPUs (Intel Xeon).", "r²SCAN+rVV10 single point of the film that starts from the table's slab in our DFT code (54 atoms): 63 s on 16 vCPUs (Intel Xeon).", "HSE06 band edges of Si₂CN₄, at listed points and over the zone, in our DFT code (14 atoms): 15 s on 16 vCPUs (Intel Xeon).", "HSE06 band edges of GeO₂, at listed points and over the zone, in our DFT code (9 atoms): 12 s on 16 vCPUs (Intel Xeon)."]}